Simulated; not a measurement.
{"material": "Pnnm InS(010) on Cmcm TlI(010)", "family": "junctions of semiconductors and insulators", "design": {"substrate": "TlI", "film": "InS", "fit": 1}, "method": "One abrupt interface between two stoichiometric slabs in vacuum, at 0 K, with the film strained to the substrate. Indices are on the axes of each space group's standard setting. Each crystal was relaxed beforehand in r²SCAN+rVV10 in VASP. The learned potential PET-MAD ranked its faces and endings, and with D3 chose the arrangement, and but for magnetic metals and some other magnets set the film's thinning and inner displacements and each slab's far face, which DFT holds as they are. r²SCAN+rVV10 in our DFT code (PAW, 480 eV, dipole correction) relaxed up to 6 Å on each side of the interface, and the same atoms of each slab alone, for up to three pairs of endings. The values are those of the pair with the highest work of separation less the cost of its two cuts, which is the potential's less what the bare slabs gain in DFT. Band edges are those of the unstrained bulk crystals in HSE06, plus any spin–orbit shift, lined up by the atoms' potentials in each slab's middle, and followed to the interface along any field there. The spin–orbit shifts of TlI are HSE06's own, on that build. They're how far the whole zone's edges move, against the mean potential, when the coupling is turned on. The spin–orbit shifts of InS are from r²SCAN in VASP.", "check_against_measurements": {"summary": "The valence offsets were compared with published measurements on 103 pairs, whatever face was measured, and the conduction offsets on 40, many of them derived from measured gaps. They were 0.91 and 0.93 eV off (root mean square). Half of the valence offsets were within 0.38 eV, but 19 missed by over 1 eV, and the worst by 3.9 eV. Sorted afterwards, those with a face that is said to be made neutral by a partly filled plane, or with a warning of a field, did no better than predicting no change, and those with a gap of over 6 eV were about 1.2 eV off. The work and the dipole are unchecked. About a fifth of the library was added after this comparison: most of its magnets, ordered alloys and semimetals, every crystal of over 24 atoms, and those with Pr, Nd or a noble gas.", "properties": {"valence offset": {"bar": "missed, with a mean error in a change of 0.92 eV, against a bar of 0.35 and 1.76 for predicting no change", "least_change_taken_as_resolved": "0.95 eV"}, "conduction offset": {"bar": "missed, with a mean error in a change of 0.70 eV, against a bar of 0.35 and 1.42 for predicting no change", "least_change_taken_as_resolved": "0.95 eV"}}}, "known_limit": "Our DFT code often warns that a k-mesh, which is shifted off Γ, lacks the crystal's symmetry. For 107 bulk crystals with that warning, the HSE06 gaps were within 0.1 eV of VASP's. Its effect on the slabs is untested.", "warnings": ["Nothing tests how far the two crystals would react in time, or whether this interface could be grown. Other faces, endings or oxygen contents can give very different values."], "caution": "Some of these results are doubtful; see the notes after them.", "substrate": {"formula": "TlI", "space_group": "Cmcm", "lattice_lengths_A": [4.593, 12.852, 5.215], "face": "(010)", "cells_in_the_ending": 1, "outer_planes_before_relaxing": "Tl, I at 0.4 Å", "on_the_relaxed_bare_face": "each element's outermost atom lies at a depth of 0.0 Å for Tl and 0.3 Å for I", "hse06_gap_eV": 2.14, "r2scan_rvv10_gap_without_spin_orbit_coupling_eV": 2.4, "spin_orbit_coupling_included": true, "bare_ionisation_energy_eV": 5.28, "bare_electron_affinity_eV": 3.14}, "film": {"formula": "InS", "space_group": "Pnnm", "lattice_lengths_A": [4.488, 10.7, 3.954], "face": "(010)", "cells_in_the_ending": 1, "outer_planes_before_relaxing": "S, In at 0.4 Å, In at 2.9 Å", "on_the_relaxed_bare_face": "each element's outermost atom lies at a depth of 0.0 Å for S and 1.1 Å for In", "note": "The lattice lengths are the unstrained crystal's, and the bare levels the strained film's.", "hse06_gap_eV": 1.83, "r2scan_rvv10_gap_without_spin_orbit_coupling_eV": 1.48, "spin_orbit_coupling_included": true, "bare_ionisation_energy_eV": 6.88, "bare_electron_affinity_eV": 5.05}, "fit": "4 cells of InS(010) on 3 of TlI(010), with [100] along [100], in 71.9 Å² and 116 atoms; the film is strained by +2.3% and −1.1% in the plane and −0.2% along its normal", "values": {"valence_offset_eV": -0.35, "conduction_offset_eV": -0.66, "work_of_separation_J_per_m2": 0.31, "shortest_distance_across_A": 2.93, "interface_dipole_eV": 1.25, "alignment": "staggered (type II), with the lower conduction edge in InS and the higher valence edge in TlI"}, "standard_errors": {}, "definitions": {"valence_offset_eV": "The film's valence edge less the substrate's.", "conduction_offset_eV": "The film's conduction edge less the substrate's.", "work_of_separation_J_per_m2": "The energy to part the interface into two relaxed slabs, with the film still strained.", "shortest_distance_across_A": "The shortest distance between an atom of the substrate and one of the film.", "interface_dipole_eV": "How far joining raises the film's levels against the substrate's, from where a common vacuum level puts them."}, "search": ["the learned potential PET-MAD, with D3's dispersion, relaxed 32 placings, and has a work of separation of 0.29 J/m² for this one", "TlI ends, before relaxing and in one cell of its face, in Tl, I at 0.4 Å", "InS ends, before relaxing and in one cell of its face, in S, In at 0.4 Å, In at 2.9 Å"], "other_endings": [], "bonding": "shortest distance across 2.93 Å (In–I, the film's atom first); contacts within 1.17 times their covalent radii and 0.7 Å of both atoms' shortest: In–I 1.4 per nm² at 2.93 Å", "structure": {"cell_A": [[4.593, 0.0, 0.0], [0.0, 15.646, 0.0], [0.0, 0.0, 60.48]], "symbols": "Tl I I Tl Tl I I Tl Tl I I Tl Tl I I Tl Tl I I Tl Tl I I Tl Tl I I Tl Tl I I Tl Tl I I Tl S In In S S In In S S In In S S In In S S In In S S In In S S In In S S In In S S In In S S In In S S In In S S In In S S In In S S In In S S In In S S In In S S In In S S In In S S In In S S In In S", "substrate_atoms": 36, "positions_from_the_learned_potential_A": [[2.29, 3.9, 7.7], [4.59, 1.3, 8.06], [2.3, 3.92, 11.01], [0.0, 1.31, 11.38], [4.59, 3.91, 14.12], [2.3, 1.3, 14.51], [0.0, 3.91, 17.44], [2.3, 1.3, 17.84], [2.32, 3.89, 20.65], [0.02, 1.22, 20.9], [2.35, 3.9, 23.92], [0.05, 1.39, 24.38], [2.29, 9.11, 7.7], [4.59, 6.52, 8.06], [2.3, 9.13, 11.01], [0.0, 6.52, 11.38], [4.59, 9.13, 14.12], [2.3, 6.52, 14.51], [0.0, 9.13, 17.44], [2.3, 6.52, 17.84], [2.32, 9.14, 20.65], [0.02, 6.52, 20.92], [2.35, 9.12, 23.92], [0.05, 6.5, 24.35], [2.29, 14.33, 7.7], [4.59, 11.73, 8.06], [2.3, 14.35, 11.01], [0.0, 11.74, 11.38], [4.59, 14.34, 14.12], [2.3, 11.73, 14.51], [0.0, 14.34, 17.44], [2.3, 11.73, 17.84], [2.31, 14.35, 20.38], [0.02, 11.82, 20.91], [2.33, 14.33, 25.09], [0.06, 11.62, 24.38], [3.9, 8.35, 52.78], [2.87, 6.39, 51.75], [1.45, 6.4, 49.37], [4.43, 8.36, 49.03], [2.14, 6.4, 46.95], [3.75, 8.36, 46.58], [0.28, 8.43, 44.04], [1.88, 6.48, 43.67], [4.18, 8.44, 41.61], [2.58, 6.48, 41.24], [1.45, 6.4, 38.7], [4.43, 8.36, 38.33], [2.14, 6.4, 36.27], [3.75, 8.36, 35.9], [0.28, 8.43, 33.36], [1.88, 6.48, 32.99], [4.19, 8.43, 30.9], [2.6, 6.47, 30.6], [1.13, 6.5, 28.28], [0.06, 8.42, 27.22], [3.9, 12.26, 52.78], [2.87, 10.3, 51.75], [1.45, 10.31, 49.37], [4.43, 12.27, 49.03], [2.14, 10.31, 46.95], [3.75, 12.27, 46.58], [0.28, 12.34, 44.04], [1.88, 10.39, 43.67], [4.18, 12.35, 41.61], [2.58, 10.39, 41.24], [1.45, 10.31, 38.7], [4.43, 12.27, 38.33], [2.14, 10.31, 36.27], [3.75, 12.27, 35.9], [0.28, 12.34, 33.36], [1.88, 10.39, 32.99], [4.17, 12.36, 30.92], [2.6, 10.4, 30.59], [1.12, 10.35, 28.27], [4.48, 12.28, 27.44], [3.9, 0.52, 52.78], [2.87, 14.21, 51.75], [1.45, 14.22, 49.37], [4.43, 0.53, 49.03], [2.14, 14.22, 46.95], [3.75, 0.54, 46.58], [0.28, 0.61, 44.04], [1.88, 14.3, 43.67], [4.18, 0.61, 41.61], [2.58, 14.3, 41.24], [1.45, 14.22, 38.7], [4.43, 0.53, 38.33], [2.14, 14.22, 36.27], [3.75, 0.54, 35.9], [0.28, 0.61, 33.36], [1.88, 14.3, 32.99], [4.17, 0.59, 30.92], [2.52, 14.3, 30.48], [1.31, 14.33, 27.87], [4.48, 0.73, 27.45], [3.9, 4.43, 52.78], [2.87, 2.48, 51.75], [1.45, 2.49, 49.37], [4.43, 4.44, 49.03], [2.14, 2.49, 46.95], [3.75, 4.45, 46.58], [0.28, 4.52, 44.04], [1.88, 2.57, 43.67], [4.18, 4.52, 41.61], [2.58, 2.56, 41.24], [1.45, 2.49, 38.7], [4.43, 4.44, 38.33], [2.14, 2.49, 36.27], [3.75, 4.45, 35.9], [0.28, 4.52, 33.36], [1.88, 2.57, 32.99], [4.2, 4.52, 30.9], [2.6, 2.54, 30.59], [1.13, 2.66, 28.27], [0.06, 4.59, 27.22]], "relaxed_positions_A": [[2.29, 3.9, 7.7], [4.59, 1.3, 8.06], [2.3, 3.92, 11.01], [0.0, 1.31, 11.38], [4.59, 3.91, 14.12], [2.3, 1.3, 14.51], [0.0, 3.91, 17.44], [2.3, 1.3, 17.84], [2.32, 3.9, 20.61], [0.01, 1.21, 20.92], [2.34, 3.9, 23.91], [0.03, 1.41, 24.35], [2.29, 9.11, 7.7], [4.59, 6.52, 8.06], [2.3, 9.13, 11.01], [0.0, 6.52, 11.38], [4.59, 9.13, 14.12], [2.3, 6.52, 14.51], [0.0, 9.13, 17.44], [2.3, 6.52, 17.84], [2.32, 9.13, 20.62], [0.02, 6.51, 20.94], [2.34, 9.12, 23.92], [0.04, 6.51, 24.34], [2.29, 14.33, 7.7], [4.59, 11.73, 8.06], [2.3, 14.35, 11.01], [0.0, 11.74, 11.38], [4.59, 14.34, 14.12], [2.3, 11.73, 14.51], [0.0, 14.34, 17.44], [2.3, 11.73, 17.84], [2.31, 14.34, 20.37], [0.01, 11.82, 20.92], [2.32, 14.33, 25.12], [0.04, 11.6, 24.34], [3.92, 8.35, 52.77], [2.9, 6.39, 51.74], [1.48, 6.41, 49.36], [4.46, 8.36, 49.03], [2.17, 6.41, 46.94], [3.77, 8.36, 46.57], [0.31, 8.44, 44.03], [1.91, 6.48, 43.66], [4.2, 8.44, 41.6], [2.6, 6.48, 41.24], [1.48, 6.41, 38.69], [4.46, 8.36, 38.33], [2.17, 6.41, 36.26], [3.77, 8.36, 35.9], [0.31, 8.44, 33.35], [1.91, 6.48, 32.98], [4.22, 8.44, 30.9], [2.61, 6.48, 30.58], [1.12, 6.5, 28.28], [0.07, 8.41, 27.21], [3.92, 12.26, 52.77], [2.9, 10.31, 51.74], [1.48, 10.32, 49.36], [4.46, 12.27, 49.03], [2.17, 10.32, 46.94], [3.77, 12.28, 46.57], [0.31, 12.35, 44.03], [1.91, 10.39, 43.66], [4.2, 12.35, 41.6], [2.6, 10.39, 41.24], [1.48, 10.32, 38.69], [4.46, 12.27, 38.33], [2.17, 10.32, 36.26], [3.77, 12.28, 35.9], [0.31, 12.35, 33.35], [1.91, 10.39, 32.98], [4.19, 12.37, 30.92], [2.62, 10.42, 30.58], [1.1, 10.35, 28.29], [4.46, 12.26, 27.43], [3.92, 0.53, 52.77], [2.9, 14.22, 51.74], [1.48, 14.23, 49.36], [4.46, 0.54, 49.03], [2.17, 14.23, 46.94], [3.77, 0.54, 46.57], [0.31, 0.61, 44.03], [1.91, 14.31, 43.66], [4.2, 0.62, 41.6], [2.6, 14.3, 41.24], [1.48, 14.23, 38.69], [4.46, 0.54, 38.33], [2.17, 14.23, 36.26], [3.77, 0.54, 35.9], [0.31, 0.61, 33.35], [1.91, 14.31, 32.98], [4.19, 0.59, 30.92], [2.51, 14.3, 30.46], [1.28, 14.32, 27.86], [4.46, 0.73, 27.44], [3.92, 4.44, 52.77], [2.9, 2.48, 51.74], [1.48, 2.5, 49.36], [4.46, 4.45, 49.03], [2.17, 2.49, 46.94], [3.77, 4.45, 46.57], [0.31, 4.52, 44.03], [1.91, 2.57, 43.66], [4.2, 4.53, 41.6], [2.6, 2.57, 41.24], [1.48, 2.5, 38.69], [4.46, 4.45, 38.33], [2.17, 2.49, 36.26], [3.77, 4.45, 35.9], [0.31, 4.52, 33.35], [1.91, 2.57, 32.98], [4.22, 4.53, 30.9], [2.63, 2.54, 30.58], [1.1, 2.64, 28.3], [0.07, 4.58, 27.21]], "largest_force_eV_per_A": 0.026}, "notes_on_the_results": {"warnings": ["The joined cell has rearranged, moving an atom of I in TlI by 1.3 Å, and another search could end elsewhere.", "The comparison with measurements had no search of the whole zone, and took every spin–orbit shift from r²SCAN, so it doesn't test how the edges of TlI and InS are found here."]}, "run_times": ["structure search with the learned potential PET-MAD and D3 (116 atoms): 177 s on 16 vCPUs (Intel Xeon).", "r²SCAN+rVV10 potentials and edges of a bulk crystal in our DFT code, 2 runs (4 to 8 atoms): 6 to 10 s each on 16 vCPUs (AMD EPYC, Intel Xeon).", "HSE06 band edges of a bulk crystal in our DFT code, 2 runs (4 to 8 atoms): 8 to 13 s each on 16 vCPUs (AMD EPYC).", "r²SCAN+rVV10 relaxation of a slab in our DFT code, 3 runs (36 to 116 atoms): 39 to 308 s each on 16 vCPUs (AMD EPYC, Intel Xeon).", "r²SCAN+rVV10 single point of a slab in our DFT code, 3 runs (36 to 116 atoms): 21 to 174 s each on 16 vCPUs (AMD EPYC).", "HSE06 band edges of TlI, at listed points and over the zone, in our DFT code (4 atoms): 14 s on 16 vCPUs (Intel Xeon).", "HSE06 band edges of TlI over the zone, without and with spin–orbit coupling, each started from r²SCAN, in our DFT code (4 atoms): 87 s on 16 vCPUs (Intel Xeon).", "HSE06 band edges of InS, at listed points and over the zone, in our DFT code (8 atoms): 11 s on 16 vCPUs (AMD EPYC)."]}